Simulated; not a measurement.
{"material": "R-3c InBO₃(10-11) on Pbca HfO₂(010)", "family": "junctions of semiconductors and insulators", "design": {"substrate": "HfO2 Pbca", "film": "InBO3", "fit": 1}, "method": "One abrupt interface between two stoichiometric slabs in vacuum, at 0 K, with the film strained to the substrate. Indices are on the axes of each space group's standard setting. Each crystal was relaxed beforehand in r²SCAN+rVV10 in VASP. The learned potential PET-MAD ranked its faces and endings, and with D3 chose the arrangement, and but for magnetic metals and some other magnets set the film's thinning and inner displacements and each slab's far face, which DFT holds as they are. r²SCAN+rVV10 in our DFT code (PAW, 480 eV, dipole correction) relaxed up to 6 Å on each side of the interface, and the same atoms of each slab alone, for up to three pairs of endings. The values are those of the pair with the highest work of separation less the cost of its two cuts, which is the potential's less what the bare slabs gain in DFT. Band edges are those of the unstrained bulk crystals in HSE06, plus any spin–orbit shift from r²SCAN in VASP, lined up by the atoms' potentials in each slab's middle, and followed to the interface along any field there.", "check_against_measurements": {"summary": "The valence offsets were compared with published measurements on 103 pairs, whatever face was measured, and the conduction offsets on 40, many of them derived from measured gaps. They were 0.91 and 0.93 eV off (root mean square). Half of the valence offsets were within 0.38 eV, but 19 missed by over 1 eV, and the worst by 3.9 eV. Sorted afterwards, those with a face that is said to be made neutral by a partly filled plane, or with a warning of a field, did no better than predicting no change, and those with a gap of over 6 eV were about 1.2 eV off. The work and the dipole are unchecked. About a fifth of the library was added after this comparison: most of its magnets, ordered alloys and semimetals, every crystal of over 24 atoms, and those with Pr, Nd or a noble gas.", "properties": {"valence offset": {"bar": "missed, with a mean error in a change of 0.92 eV, against a bar of 0.35 and 1.76 for predicting no change", "least_change_taken_as_resolved": "0.95 eV"}, "conduction offset": {"bar": "missed, with a mean error in a change of 0.70 eV, against a bar of 0.35 and 1.42 for predicting no change", "least_change_taken_as_resolved": "0.95 eV"}}}, "known_limit": "Our DFT code often warns that a k-mesh, which is shifted off Γ, lacks the crystal's symmetry. For 107 bulk crystals with that warning, the HSE06 gaps were within 0.1 eV of VASP's. Its effect on the slabs is untested.", "warnings": ["Nothing tests how far the two crystals would react in time, or whether this interface could be grown. Other faces, endings or oxygen contents can give very different values."], "caution": "Some of these results are doubtful; see the notes after them.", "substrate": {"formula": "HfO2", "space_group": "Pbca", "lattice_lengths_A": [5.037, 9.968, 5.214], "face": "(010)", "cells_in_the_ending": 1, "outer_planes_before_relaxing": "O₂, Hf₂ at 0.9 Å, O₂ at 1.8 Å, O₂ at 2.3 Å", "on_the_relaxed_bare_face": "each element's outermost atom lies at a depth of 0.0 Å for O and 1.0 Å for Hf", "hse06_gap_eV": 6.01, "r2scan_rvv10_gap_without_spin_orbit_coupling_eV": 4.88, "spin_orbit_coupling_included": true, "bare_ionisation_energy_eV": 8.65, "bare_electron_affinity_eV": 2.64}, "film": {"formula": "InBO3", "space_group": "R-3c", "lattice_lengths_A": [4.84, 4.84, 15.442], "face": "(10-11)", "cells_in_the_ending": 2, "outer_planes_before_relaxing": "InO₂, B₂O₂ at 1.2 Å, In₂O₄ at 2.2 Å", "on_the_relaxed_bare_face": "each element's outermost atom lies at a depth of 0.0 Å for O, 0.5 Å for In and 1.0 Å for B", "note": "The lattice lengths are the unstrained crystal's, and the bare levels the strained film's.", "hse06_gap_eV": 4.76, "r2scan_rvv10_gap_without_spin_orbit_coupling_eV": 3.6, "spin_orbit_coupling_included": true, "bare_ionisation_energy_eV": 7.99, "bare_electron_affinity_eV": 3.23}, "fit": "2 cells of InBO₃(10-11) on 2 of HfO₂(010), with [1-210] along [100], in 52.5 Å² and 186 atoms; the film is strained by +4.1% and −2.2% in the plane and −0.6% along its normal", "values": {"valence_offset_eV": 0.03, "conduction_offset_eV": -1.22, "work_of_separation_J_per_m2": 2.04, "shortest_distance_across_A": 2.07, "interface_dipole_eV": -0.63, "alignment": "between types I and II, as the two valence edges are nearly level"}, "standard_errors": {}, "definitions": {"valence_offset_eV": "The film's valence edge less the substrate's.", "conduction_offset_eV": "The film's conduction edge less the substrate's.", "work_of_separation_J_per_m2": "The energy to part the interface into two relaxed slabs, with the film still strained.", "shortest_distance_across_A": "The shortest distance between an atom of the substrate and one of the film.", "interface_dipole_eV": "How far joining raises the film's levels against the substrate's, from where a common vacuum level puts them."}, "search": ["the learned potential PET-MAD, with D3's dispersion, relaxed 32 placings, and has a work of separation of 1.97 J/m² for this one", "HfO₂ ends, before relaxing and in one cell of its face, in O₂, Hf₂ at 0.9 Å, O₂ at 1.8 Å, O₂ at 2.3 Å", "InBO₃(10-11) is made neutral by a partly filled outer plane, and ends, before relaxing and in 2 cells of its face, in InO₂, B₂O₂ at 1.2 Å, In₂O₄ at 2.2 Å"], "other_endings": [], "bonding": "shortest distance across 2.07 Å (In–O, the film's atom first); contacts within 1.17 times their covalent radii and 0.7 Å of both atoms' shortest: In–O 5.7 per nm² at 2.07–2.16 Å, O–Hf 7.6 per nm² at 2.13–2.30 Å", "structure": {"cell_A": [[5.037, 0.0, 0.0], [0.0, 10.428, 0.0], [0.0, 0.0, 51.2]], "symbols": "O O Hf Hf O O O O Hf Hf O O O O Hf Hf O O O O Hf Hf O O O O Hf Hf O O O O Hf Hf O O O O Hf Hf O O O O Hf Hf O O O O Hf Hf O O O O Hf Hf O O O O Hf Hf O O O O Hf Hf O O O O Hf Hf O O O O Hf Hf O O O O Hf Hf O O O O Hf Hf O O O O In B O B O O O In In O O B O B O O O In In O O B O B O O O In In O O B O B O O O In In O O B O B O O O In In O O B O B O O O In In O O B O B O O O In In O O B O B O O O In In O O B O B O In O O", "substrate_atoms": 96, "positions_from_the_learned_potential_A": [[4.57, 4.41, 6.58], [2.06, 3.42, 6.58], [3.69, 2.94, 7.58], [1.17, 4.88, 7.58], [2.49, 1.2, 8.39], [5.0, 1.41, 8.39], [2.56, 3.92, 9.01], [0.04, 3.9, 9.01], [1.27, 2.38, 9.84], [3.79, 0.23, 9.84], [0.63, 0.66, 10.78], [3.15, 1.95, 10.78], [3.17, 4.57, 11.6], [0.65, 3.25, 11.6], [3.81, 2.79, 12.54], [1.29, 5.03, 12.54], [5.02, 1.24, 13.45], [2.51, 1.36, 13.45], [0.01, 3.97, 13.92], [2.53, 3.85, 13.92], [1.23, 2.42, 14.84], [3.75, 0.18, 14.84], [1.86, 0.64, 15.77], [4.37, 1.96, 15.77], [4.37, 4.57, 16.59], [1.86, 3.25, 16.59], [3.75, 2.79, 17.52], [1.23, 5.03, 17.52], [2.53, 1.24, 18.44], [0.01, 1.36, 18.44], [2.51, 3.97, 18.91], [5.02, 3.85, 18.91], [1.29, 2.42, 19.82], [3.81, 0.18, 19.82], [0.67, 0.64, 20.73], [3.19, 1.98, 20.72], [3.14, 4.59, 21.56], [0.65, 3.28, 21.58], [3.77, 2.85, 22.47], [1.28, 5.06, 22.55], [5.01, 1.26, 23.32], [2.5, 1.33, 23.29], [4.99, 4.01, 23.91], [2.5, 3.83, 23.91], [1.15, 2.38, 24.64], [3.74, 0.22, 24.67], [2.13, 0.99, 25.74], [4.6, 1.72, 25.79], [4.57, 9.62, 6.58], [2.06, 8.63, 6.58], [3.69, 8.16, 7.58], [1.17, 10.09, 7.58], [2.49, 6.41, 8.39], [5.0, 6.62, 8.39], [2.56, 9.13, 9.01], [0.04, 9.11, 9.01], [1.27, 7.59, 9.84], [3.79, 5.45, 9.84], [0.63, 5.87, 10.78], [3.15, 7.16, 10.78], [3.17, 9.79, 11.6], [0.65, 8.46, 11.6], [3.81, 8.0, 12.54], [1.29, 10.24, 12.54], [5.02, 6.46, 13.45], [2.51, 6.58, 13.45], [0.01, 9.19, 13.92], [2.53, 9.06, 13.92], [1.23, 7.64, 14.84], [3.75, 5.4, 14.84], [1.86, 5.86, 15.77], [4.37, 7.18, 15.77], [4.37, 9.78, 16.59], [1.86, 8.47, 16.59], [3.75, 8.0, 17.52], [1.23, 10.24, 17.52], [2.53, 6.46, 18.44], [0.01, 6.58, 18.44], [2.51, 9.19, 18.91], [5.02, 9.06, 18.91], [1.29, 7.64, 19.82], [3.81, 5.4, 19.82], [0.64, 5.86, 20.76], [3.14, 7.15, 20.82], [3.18, 9.74, 21.56], [0.63, 8.46, 21.55], [3.83, 7.97, 22.58], [1.29, 10.18, 22.47], [0.06, 6.5, 23.42], [2.55, 6.52, 23.61], [0.05, 9.2, 23.92], [2.53, 9.05, 23.93], [1.29, 7.61, 25.06], [3.79, 5.49, 24.95], [2.21, 6.14, 26.16], [4.66, 7.01, 25.78], [3.17, 3.63, 44.62], [0.91, 6.32, 44.13], [4.95, 4.52, 44.14], [2.54, 3.02, 43.58], [1.13, 2.89, 43.61], [0.04, 7.24, 43.45], [3.8, 7.4, 43.82], [4.11, 5.19, 42.34], [1.7, 0.23, 42.61], [0.01, 1.38, 42.36], [2.45, 6.66, 42.46], [3.24, 2.6, 42.44], [0.67, 7.83, 42.36], [4.97, 4.96, 41.31], [1.31, 4.97, 41.48], [2.42, 10.29, 41.53], [3.82, 10.23, 41.58], [0.72, 2.26, 40.56], [3.24, 7.41, 40.59], [2.52, 3.48, 40.45], [5.01, 8.73, 40.5], [4.35, 4.63, 40.14], [1.79, 9.96, 40.32], [5.04, 1.94, 39.42], [3.65, 1.9, 39.48], [2.51, 7.15, 39.44], [1.13, 7.14, 39.47], [1.8, 4.31, 38.57], [4.32, 9.53, 38.57], [2.51, 0.37, 38.43], [5.03, 5.59, 38.43], [0.7, 1.65, 38.29], [3.22, 6.86, 38.29], [2.51, 4.02, 37.42], [3.9, 4.02, 37.42], [5.03, 9.23, 37.42], [1.38, 9.23, 37.42], [3.22, 1.17, 36.56], [0.7, 6.38, 36.56], [5.03, 2.44, 36.42], [2.51, 7.66, 36.42], [1.8, 3.72, 36.28], [4.32, 8.93, 36.28], [2.51, 0.87, 35.41], [1.12, 0.87, 35.41], [5.03, 6.09, 35.41], [3.64, 6.08, 35.41], [4.32, 3.24, 34.55], [1.8, 8.45, 34.55], [5.03, 9.73, 34.41], [2.51, 4.51, 34.41], [3.22, 0.58, 34.26], [0.7, 5.79, 34.26], [5.03, 2.94, 33.4], [1.38, 2.94, 33.4], [2.51, 8.16, 33.4], [3.9, 8.16, 33.4], [0.7, 0.1, 32.54], [3.22, 5.31, 32.54], [2.51, 1.37, 32.4], [5.03, 6.58, 32.4], [4.32, 2.65, 32.25], [1.8, 7.86, 32.25], [0.03, 10.26, 31.36], [3.69, 10.33, 31.31], [2.52, 5.06, 31.37], [1.13, 5.06, 31.36], [1.68, 2.21, 30.61], [4.38, 7.48, 30.61], [2.59, 8.66, 30.47], [4.96, 3.54, 30.37], [0.78, 9.9, 30.24], [3.22, 4.82, 30.21], [2.28, 1.9, 29.43], [3.61, 2.22, 29.13], [5.02, 7.13, 29.43], [1.38, 7.25, 29.35], [3.33, 9.5, 28.63], [0.9, 4.34, 28.53], [0.41, 10.06, 28.13], [2.53, 5.81, 28.27], [1.56, 1.4, 28.36], [4.33, 6.78, 28.35], [3.04, 9.26, 27.31], [1.79, 8.88, 26.88], [0.46, 4.07, 27.25], [4.18, 4.29, 26.84], [3.09, 2.38, 27.05], [4.09, 9.6, 26.49], [1.39, 3.56, 26.39]], "relaxed_positions_A": [[4.57, 4.41, 6.58], [2.06, 3.42, 6.58], [3.69, 2.94, 7.58], [1.17, 4.88, 7.58], [2.49, 1.2, 8.39], [5.0, 1.41, 8.39], [2.56, 3.92, 9.01], [0.04, 3.9, 9.01], [1.27, 2.38, 9.84], [3.79, 0.23, 9.84], [0.63, 0.66, 10.78], [3.15, 1.95, 10.78], [3.17, 4.57, 11.6], [0.65, 3.25, 11.6], [3.81, 2.79, 12.54], [1.29, 5.03, 12.54], [5.02, 1.24, 13.45], [2.51, 1.36, 13.45], [0.01, 3.97, 13.92], [2.53, 3.85, 13.92], [1.23, 2.42, 14.84], [3.75, 0.18, 14.84], [1.86, 0.64, 15.77], [4.37, 1.96, 15.77], [4.37, 4.57, 16.59], [1.86, 3.25, 16.59], [3.75, 2.79, 17.52], [1.23, 5.03, 17.52], [2.53, 1.24, 18.44], [0.01, 1.36, 18.44], [2.51, 3.97, 18.91], [5.02, 3.85, 18.91], [1.29, 2.42, 19.82], [3.81, 0.18, 19.82], [0.68, 0.64, 20.73], [3.2, 1.98, 20.72], [3.16, 4.59, 21.57], [0.66, 3.27, 21.59], [3.77, 2.85, 22.47], [1.29, 5.06, 22.54], [5.01, 1.26, 23.32], [2.5, 1.33, 23.29], [5.0, 4.02, 23.91], [2.52, 3.83, 23.91], [1.16, 2.38, 24.63], [3.74, 0.21, 24.65], [2.12, 0.99, 25.74], [4.59, 1.72, 25.78], [4.57, 9.62, 6.58], [2.06, 8.63, 6.58], [3.69, 8.16, 7.58], [1.17, 10.09, 7.58], [2.49, 6.41, 8.39], [5.0, 6.62, 8.39], [2.56, 9.13, 9.01], [0.04, 9.11, 9.01], [1.27, 7.59, 9.84], [3.79, 5.45, 9.84], [0.63, 5.87, 10.78], [3.15, 7.16, 10.78], [3.17, 9.79, 11.6], [0.65, 8.46, 11.6], [3.81, 8.0, 12.54], [1.29, 10.24, 12.54], [5.02, 6.46, 13.45], [2.51, 6.58, 13.45], [0.01, 9.19, 13.92], [2.53, 9.06, 13.92], [1.23, 7.64, 14.84], [3.75, 5.4, 14.84], [1.86, 5.86, 15.77], [4.37, 7.18, 15.77], [4.37, 9.78, 16.59], [1.86, 8.47, 16.59], [3.75, 8.0, 17.52], [1.23, 10.24, 17.52], [2.53, 6.46, 18.44], [0.01, 6.58, 18.44], [2.51, 9.19, 18.91], [5.02, 9.06, 18.91], [1.29, 7.64, 19.82], [3.81, 5.4, 19.82], [0.65, 5.85, 20.76], [3.15, 7.15, 20.82], [3.19, 9.75, 21.58], [0.64, 8.45, 21.55], [3.83, 7.97, 22.57], [1.29, 10.18, 22.47], [0.06, 6.5, 23.41], [2.55, 6.53, 23.6], [0.05, 9.2, 23.91], [2.53, 9.05, 23.93], [1.29, 7.62, 25.06], [3.8, 5.49, 24.93], [2.19, 6.13, 26.15], [4.64, 7.02, 25.77], [3.18, 3.63, 44.61], [0.92, 6.31, 44.11], [4.96, 4.52, 44.13], [2.56, 3.02, 43.56], [1.15, 2.89, 43.6], [0.05, 7.24, 43.44], [3.82, 7.4, 43.8], [4.13, 5.18, 42.33], [1.71, 0.23, 42.59], [0.02, 1.38, 42.34], [2.46, 6.66, 42.44], [3.25, 2.59, 42.43], [0.68, 7.82, 42.34], [4.99, 4.95, 41.29], [1.33, 4.97, 41.46], [2.43, 10.29, 41.52], [3.84, 10.23, 41.56], [0.73, 2.25, 40.55], [3.25, 7.4, 40.57], [2.53, 3.48, 40.44], [5.03, 8.73, 40.49], [4.37, 4.62, 40.12], [1.8, 9.96, 40.31], [5.05, 1.94, 39.41], [3.67, 1.9, 39.46], [2.53, 7.14, 39.43], [1.14, 7.13, 39.45], [1.82, 4.31, 38.56], [4.34, 9.52, 38.56], [2.52, 0.37, 38.42], [5.04, 5.58, 38.42], [0.72, 1.65, 38.27], [3.23, 6.86, 38.27], [2.53, 4.01, 37.41], [3.91, 4.01, 37.41], [5.05, 9.22, 37.41], [1.4, 9.22, 37.41], [3.23, 1.16, 36.55], [0.72, 6.38, 36.55], [5.05, 2.44, 36.4], [2.53, 7.65, 36.4], [1.82, 3.72, 36.26], [4.34, 8.93, 36.26], [2.52, 0.87, 35.4], [1.14, 0.87, 35.4], [5.04, 6.08, 35.4], [3.66, 6.08, 35.4], [4.34, 3.23, 34.53], [1.82, 8.45, 34.53], [5.04, 9.72, 34.39], [2.52, 4.51, 34.39], [3.23, 0.57, 34.25], [0.72, 5.79, 34.25], [5.05, 2.94, 33.39], [1.4, 2.94, 33.39], [2.53, 8.15, 33.39], [3.91, 8.15, 33.39], [0.72, 0.09, 32.52], [3.23, 5.31, 32.52], [2.53, 1.37, 32.38], [5.05, 6.58, 32.38], [4.34, 2.64, 32.24], [1.82, 7.86, 32.24], [0.04, 10.25, 31.34], [3.7, 10.32, 31.31], [2.53, 5.05, 31.35], [1.14, 5.05, 31.36], [1.7, 2.22, 30.61], [4.39, 7.47, 30.6], [2.6, 8.65, 30.44], [4.98, 3.54, 30.35], [0.79, 9.9, 30.22], [3.23, 4.81, 30.19], [2.3, 1.9, 29.44], [3.63, 2.21, 29.13], [5.03, 7.13, 29.42], [1.39, 7.23, 29.35], [3.35, 9.51, 28.63], [0.9, 4.33, 28.53], [0.42, 10.1, 28.11], [2.55, 5.8, 28.25], [1.57, 1.42, 28.36], [4.34, 6.78, 28.34], [3.04, 9.26, 27.31], [1.79, 8.88, 26.88], [0.47, 4.07, 27.25], [4.18, 4.29, 26.85], [3.09, 2.37, 27.05], [4.09, 9.62, 26.48], [1.39, 3.55, 26.39]], "largest_force_eV_per_A": 0.021}, "notes_on_the_results": {"warnings": ["InBO₃'s bare levels, and so the dipole, are those of its partly filled plane, and may be far from a real surface's. So may the line-up, where the crystals hardly bond.", "Alone, the slab of InBO₃ has rearranged, moving an atom of O by 2.3 Å. Its bare levels are that slab's, and the work is measured against it."]}, "run_times": ["structure search with the learned potential PET-MAD and D3 (186 atoms): 850 s on 16 vCPUs (AMD EPYC).", "r²SCAN+rVV10 potentials and edges of a bulk crystal in our DFT code, 2 runs (10 to 24 atoms): 7 to 12 s each on 16 vCPUs (Intel Xeon).", "HSE06 band edges of a bulk crystal in our DFT code (24 atoms): 25 s on 60 vCPUs (AMD EPYC).", "HSE06 band edges of a bulk crystal in our DFT code (10 atoms): 9 s on 16 vCPUs (Intel Xeon).", "r²SCAN+rVV10 relaxation of a slab in our DFT code, 3 runs (90 to 186 atoms): 67 to 682 s each on 16 vCPUs (AMD EPYC).", "r²SCAN+rVV10 single point of a slab in our DFT code, 3 runs (90 to 186 atoms): 31 to 202 s each on 16 vCPUs (AMD EPYC)."]}